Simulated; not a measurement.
{"formula": "Na3(H2SO4)(HSO4)3", "space_group": "P1", "property": "effective masses", "method": {"name": "r²SCAN without spin–orbit coupling or phonons, as the bare bands' conductivity masses, averaged over each edge's carriers at 300 K", "program": "The DFT code and BoltzTraP2 26.3.1", "known_error": "We have no test on bands as narrow as its holes', whose masses depend strongly on the functional, and whose real carriers often hop as small polarons, while in our tests the electrons' masses of 12 semiconductors were 8% off HSE06's."}, "notes": ["A carrier's mass is the harmonic mean over directions.", "The distance to the next band is the least at one k-point, among the states within 0.1 eV of the edge.", "A density-of-states mass gives the effective density of states at 300 K, and can lie under the conductivity mass where a band isn't parabolic.", "Values are capped at 50 mₑ. A heavier mass is only rough, and the interpolation's noise can make it far too light.", "Coordinates of k are in the reciprocal axes of the conventional cell.", "The remaining notes are on the crystal's structure and ground state.", "The gap in r²SCAN is typically 20 to 30% too narrow, by our tests."], "values": {"electron_mass_mₑ": 0.56, "electron_masses_by_direction_mₑ": {"at 28° from [111]": 0.53, "at 19° from [1−1−1]": 0.56, "at 12° from [11−1]": 0.59}, "electron_density_of_states_mass_mₑ": 0.55, "effective_density_of_conduction_states_at_300_K_per_cm3": 1e+19, "conduction_bottom_at": "Γ", "distance_to_the_next_conduction_band_eV": 1.83, "hole_mass_mₑ": "over 50", "hole_masses_by_direction_mₑ": {"at 14° from [110]": 37, "at 16° from [1−10]": "over 50", "at 16° from the normal to the ab plane": "over 50"}, "hole_density_of_states_mass_mₑ": 25, "effective_density_of_valence_states_at_300_K_per_cm3": 3.2e+21, "valence_top_at": "zone-boundary point k = (0, 0.5, 0)", "distance_to_the_next_valence_band_eV": 0.03}, "structure": {"cell": {"a": 5.684, "b": 6.983, "c": 8.679, "alpha": 104.84, "beta": 92.02, "gamma": 105.62}, "sites": [["Na", "1a", 0, 0, 0], ["Na", "1a", 0.1793, 0.3587, 0.4071], ["Na", "1a", 0.3818, 0.7388, 0.8354], ["H", "1a", 0.0524, 0.9807, 0.5415], ["H", "1a", 0.339, 0.7625, 0.2853], ["H", "1a", 0.6021, 0.4897, 0.0481], ["H", "1a", 0.6876, 0.3946, 0.4213], ["H", "1a", 0.7713, 0.2467, 0.7818], ["S", "1a", 0.3963, 0.2237, 0.753], ["S", "1a", 0.5343, 0.046, 0.2382], ["S", "1a", 0.8582, 0.6953, 0.5895], ["S", "1a", 0.9771, 0.5091, 0.0712], ["O", "1a", 0.056, 0.6069, 0.6104], ["O", "1a", 0.0569, 0.6737, 0.9939], ["O", "1a", 0.1428, 0.5353, 0.2127], ["O", "1a", 0.2336, 0.1979, 0.6093], ["O", "1a", 0.3118, 0.0564, 0.827], ["O", "1a", 0.3262, 0.1249, 0.2163], ["O", "1a", 0.4405, 0.429, 0.8651], ["O", "1a", 0.4637, 0.8953, 0.3445], ["O", "1a", 0.6056, 0.9369, 0.0895], ["O", "1a", 0.6387, 0.5263, 0.4854], ["O", "1a", 0.6457, 0.2114, 0.6876], ["O", "1a", 0.7299, 0.5242, 0.14], ["O", "1a", 0.7459, 0.2118, 0.3367], ["O", "1a", 0.7717, 0.7954, 0.7336], ["O", "1a", 0.9287, 0.8422, 0.4835], ["O", "1a", 0.9285, 0.3025, 0.9595]], "relaxed_in": "r²SCAN", "starting_structure": "a guess, made by putting other elements into another crystal's structure, and relaxing or resizing it with learned potentials"}, "ground_state": {"method": "r²SCAN", "program": "dft", "energy_above_hull_meV_per_atom": 1, "magnetic_order": "none"}, "notes_on_the_results": {"notes": ["The valence band comes within 0.02 eV of its top at Γ too.", "Holes, whose edge lies at the zone-boundary point k = (0, 0.5, 0): 37.3 mₑ at 14° from [110], 59 at 16° from [1−10] and 93 at 16° from the normal to the ab plane, with a harmonic mean of 55. Their band comes within 0.02 eV of that edge at Γ, where the gap counts as direct. Their density-of-states mass, with all bands and valleys, is 25.4 mₑ. At the edge's own wavevector, the next band lies 0.13 eV lower. Among the states within 0.1 eV of the edge, that vertical distance falls to about 0.03 eV."]}, "run_times": {"this_property": ["r²SCAN single point with band energies, 6 runs (28 atoms, 36 k-points): from 12 s (bands at 1 k-point) to 68 s (bands at 320 k-points) on 16 vCPUs (Intel Xeon), summing to 4.1 min.", "BoltzTraP2, band interpolation and Boltzmann transport (28 atoms, 7 bands, 441 irreducible k-points): 7 s on 4 vCPUs (AMD EPYC).", "Together these used 66 vCPU-minutes."]}}